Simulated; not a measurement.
{"material": "amorphous Al₅₉Mg₂₂Si₁₉ oxide", "family": "silicate, aluminate and oxynitride glasses", "design": {"Al": 59, "Mg": 22, "Sr": 0, "La": 0, "Y": 0, "Sc": 0, "Ta": 0, "Ti": 0, "nitrogen": 0}, "nominal_atomic_percent": {"Al": 23.74, "Mg": 8.85, "Si": 7.65, "O": 59.76}, "method": "One small cell of this glass, which a learned potential quenched from the melt. r²SCAN in the DFT code relaxed the atoms without spin, in a cell whose volume the potential had set, and HSE06 was run on the result. A gap lies between a cell's highest filled and lowest empty levels at Γ, so tail and defect states count. The formation energy is from the elements' crystals and O₂ and N₂ molecules, with no correction. The quench is many orders of magnitude faster than any real melt's, and the glass has no hydrogen or pores, so a deposited film may be denser or lighter. This composition may crystallise or unmix when it is really melted.", "check_against_measurements": "None of these values has been checked against measurements.", "atoms_in_the_cell": {"Al": 18, "Mg": 7, "O": 46, "Si": 6}, "shows_crystalline_order": false, "formation_energy_ev_per_atom": -3.047, "r2scan_gap_ev": 4.342, "hse06_gap_ev": 5.45, "relaxation": {"converged": true, "steps": 4, "energy_change_ev": -0.037, "largest_force_left_ev_per_angstrom": 0.062}, "structure_from_the_learned_potential": {"cubic_cell_side_angstrom": 9.794, "positions_angstrom": {"Al": [[4.379, 3.504, 6.667], [1.318, 6.898, 0.084], [2.725, 0.996, 6.969], [1.32, 0.688, 9.304], [2.887, 2.769, 4.043], [4.948, 0.853, 8.726], [1.662, 5.361, 6.891], [8.952, 6.635, 7.732], [3.41, 2.378, 1.086], [8.965, 8.622, 9.787], [8.275, 7.01, 2.103], [9.788, 2.714, 6.995], [6.193, 2.018, 1.826], [0.83, 5.137, 2.409], [0.66, 2.543, 2.037], [3.413, 7.064, 2.462], [2.155, 8.17, 5.245], [8.802, 8.267, 5.125]], "Mg": [[3.34, 8.371, 8.364], [8.169, 4.42, 0.279], [5.36, 6.637, 4.942], [5.783, 7.851, 0.421], [4.136, 9.591, 2.955], [6.746, 8.875, 7.348], [8.736, 5.193, 4.914]], "O": [[4.946, 1.626, 0.568], [2.075, 1.507, 5.133], [7.502, 2.454, 0.727], [4.259, 8.237, 1.491], [6.78, 0.997, 8.369], [2.993, 6.614, 9.207], [5.379, 8.505, 4.228], [6.425, 0.73, 3.028], [1.718, 1.833, 0.825], [9.43, 6.874, 0.711], [9.203, 0.657, 9.604], [3.082, 0.489, 8.834], [3.576, 1.761, 2.77], [7.738, 5.539, 8.39], [0.748, 6.1, 8.271], [5.223, 8.858, 8.597], [1.219, 1.634, 7.715], [3.808, 3.712, 5.096], [9.734, 3.998, 1.363], [8.683, 2.917, 8.337], [1.638, 3.667, 3.134], [2.797, 8.229, 3.648], [0.409, 4.271, 6.277], [8.424, 8.235, 8.157], [6.81, 5.351, 4.311], [4.651, 5.925, 3.081], [3.449, 4.03, 0.455], [2.211, 6.551, 5.801], [5.277, 5.644, 9.099], [8.923, 6.794, 5.99], [1.998, 6.264, 1.716], [4.315, 1.831, 7.205], [2.85, 9.089, 6.549], [0.226, 1.28, 3.151], [6.013, 6.87, 6.8], [7.019, 5.737, 1.693], [5.815, 3.531, 2.544], [1.105, 8.679, 9.575], [7.452, 9.396, 5.511], [7.54, 8.384, 1.035], [3.177, 4.547, 7.667], [7.99, 8.205, 3.516], [0.536, 9.148, 5.019], [9.389, 6.011, 3.259], [9.267, 1.768, 5.628], [5.901, 4.197, 7.034]], "Si": [[6.762, 9.265, 3.994], [0.523, 1.021, 4.698], [8.0, 1.697, 9.153], [6.24, 5.58, 7.744], [6.065, 5.066, 2.887], [3.703, 5.148, 9.145]]}}, "structure_relaxed_by_dft": {"cubic_cell_side_angstrom": 9.794, "positions_angstrom": {"Al": [[4.394, 3.494, 6.653], [1.313, 6.894, 0.085], [2.725, 0.988, 6.973], [1.326, 0.695, 9.31], [2.878, 2.771, 4.052], [4.946, 0.854, 8.734], [1.66, 5.354, 6.89], [8.947, 6.647, 7.729], [3.417, 2.376, 1.099], [8.967, 8.625, 9.779], [8.276, 7.016, 2.1], [9.781, 2.698, 6.992], [6.193, 2.019, 1.843], [0.832, 5.136, 2.407], [0.658, 2.547, 2.035], [3.416, 7.064, 2.457], [2.158, 8.157, 5.248], [8.8, 8.258, 5.115]], "Mg": [[3.343, 8.372, 8.366], [8.154, 4.443, 0.293], [5.376, 6.638, 4.945], [5.778, 7.86, 0.415], [4.132, 9.578, 2.956], [6.753, 8.888, 7.345], [8.728, 5.181, 4.904]], "O": [[4.947, 1.623, 0.58], [2.07, 1.508, 5.138], [7.501, 2.468, 0.739], [4.253, 8.237, 1.487], [6.782, 1.01, 8.387], [2.985, 6.613, 9.209], [5.373, 8.499, 4.226], [6.419, 0.712, 3.025], [1.726, 1.848, 0.826], [9.427, 6.878, 0.702], [9.2, 0.669, 9.613], [3.084, 0.492, 8.833], [3.581, 1.763, 2.784], [7.732, 5.551, 8.398], [0.738, 6.095, 8.265], [5.225, 8.865, 8.585], [1.221, 1.63, 7.714], [3.792, 3.725, 5.097], [9.727, 4.0, 1.36], [8.685, 2.929, 8.346], [1.635, 3.665, 3.131], [2.793, 8.219, 3.649], [0.414, 4.251, 6.271], [8.442, 8.252, 8.14], [6.806, 5.343, 4.32], [4.661, 5.932, 3.089], [3.461, 4.028, 0.448], [2.21, 6.535, 5.795], [5.271, 5.659, 9.091], [8.918, 6.782, 5.983], [1.996, 6.261, 1.714], [4.313, 1.827, 7.204], [2.859, 9.082, 6.549], [0.227, 1.277, 3.143], [6.023, 6.874, 6.798], [7.03, 5.731, 1.706], [5.809, 3.534, 2.554], [1.106, 8.68, 9.563], [7.454, 9.387, 5.506], [7.541, 8.379, 1.021], [3.188, 4.546, 7.658], [7.981, 8.194, 3.515], [0.539, 9.142, 5.022], [9.395, 6.015, 3.261], [9.256, 1.762, 5.621], [5.913, 4.198, 7.027]], "Si": [[6.757, 9.255, 3.995], [0.525, 1.016, 4.697], [7.999, 1.716, 9.168], [6.238, 5.584, 7.741], [6.068, 5.068, 2.894], [3.7, 5.155, 9.14]]}}, "run_times": ["a learned potential's quench at 7 K/ps in LAMMPS, 4 melts to a run, 4 runs (398 to 402 atoms): 2,803 to 4,567 s each on 4 vCPUs (AMD EPYC, Intel Xeon).", "a learned potential's quench of 6 small cells in LAMMPS (77 atoms): 204 s on 4 vCPUs (AMD EPYC).", "r²SCAN relaxation, 6 runs (77 to 82 atoms): 13 to 45 s each on 16 vCPUs (AMD EPYC, Intel Xeon).", "r²SCAN single point, 6 runs (77 to 82 atoms): 5 to 14 s each on 16 vCPUs (AMD EPYC, Intel Xeon).", "HSE06 single point, 6 runs (77 to 82 atoms): 15 to 45 s each on 16 vCPUs (AMD EPYC, Intel Xeon)."]}